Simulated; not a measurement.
{"title": "Electromigration barriers: the divacancy in CaSi", "crystal": {"formula": "CaSi", "structure": "CrB type", "space group": "Cmcm (63)", "r²SCAN conventional cell's edges in Å, and its angles": [4.544, 10.696, 3.901, 90.0, 90.0, 90.0]}, "method": "Plane-wave PAW DFT in our DFT code, in a periodic cell of 96 sites, at the perfect crystal's lattice at 0 K, with no spin–orbit coupling or zero-point energy. The learned potential PET-MAD proposed the starting structures, and gives none of the values. Structures and vibrations are r²SCAN's, without spin, with 0.25 eV of Gaussian smearing and k-points about 0.22 Å⁻¹ apart. Energies are single points on an interpolated mesh that is three times as fine, extrapolated from 0.15 eV of smearing to none, each with a search for lower electronic and magnetic states at 0.40 Å⁻¹. PBEsol and RPBE take those structures, scaled to their own volumes of the crystal. The smooth cutoff's middle is 360 eV in r²SCAN and 360 eV in the others. Each energy is corrected to zero pressure, by r²SCAN's stress and bulk modulus.", "lab_check": "This method missed its lab check. The main method differed from the measured values of 12 energies of vacancies' formation and migration by 12% on average; 5 elements' activation energies of self-diffusion by 3% on average; 5 elements' diffusion coefficients at high temperatures by a factor of 6.9 on average (all too low); 7 tracers' activation energies in compounds by 27% on average (5 too high); and 4 tracers' diffusion coefficients in compounds by a factor of 110 on average (all too low). Those are in Al, Co, Cu, Mo, MoSi2, Ni2Si, Ni3Al, NiAl, TiAl and W, and we found no firm value for Ru, Rh or Ir. Only the compounds' tracers were outside our limits. Compounds were taken as exactly stoichiometric, though a slight excess of one element can move their energies by more than these misses.", "our_tests": "In r²SCAN, in five or six crystals of high symmetry, cells of over twice the size moved 24 single defects' formation energies by 2% on average (0.13 eV at most), and 10 vacancies' barriers by 2% (0.08 eV). One of those cells' 9 searches for an interstitial missed its lowest form, by 0.2 eV. Denser k-points moved such energies by under 1% on average, and prefactors by up to threefold. A second search, on another potential, repeated 20 of 20 defects' barriers, and VASP's single points differed on 13 by under 1% on average (0.04 eV at most). A search can still miss a lower form or route. ", "about": "As this defect travels it carries 1 Ca atom the other way and 1 Si atom the other way. A migration barrier is the highest saddle of the lowest route found on which the defect advances without end, over the lowest form that has the same atoms, which needn't lie on that route. How much it carries depends on its number too, so the activation energy adds its formation energy, with atoms taken from or given to the bulk. That is an effective energy at 300 °C, with the chemical potentials that the bulk's single defects set at the exact composition. Rates are from classical harmonic transition-state theory, with the forms in equilibrium with each other, and are poor for barriers under about 0.15 eV. All methods use r²SCAN's vibrations of all the free atoms, in which any mode under 1.0 THz counts as that, but for a saddle's unstable one. Diffusion is that of a walk on the listed hops. A hop with no prefactor of its own takes that of r²SCAN's limiting one, and a form with no vibrations of its own takes the entropy of r²SCAN's lowest. The walk's count of parallel paths can be threefold off. The temperatures stand for a working chip, an accelerated test and the hottest step in making its wiring, at zero pressure. The current's force isn't calculated here. Lengths are in Å, volumes in Å³, charges in e and moments in μB. Bader charges are rough, and are left out where the program found their basins unstable.", "search": {"about": "The potential tried hops of near atoms of either element into an empty site, and of two in a chain where one alone fell back. The defect had to stay within about 5 Å across, with at most three further misplaced atoms or empty sites. It sought no saddle over 7 eV. r²SCAN screened the likely hops by single points, and refined the lowest routes by climbing-image elastic bands.", "on the potential": {"forms": 99, "elastic bands": 389}, "in r²SCAN": {"single points": 36, "relaxations": 6, "elastic bands": 9}}, "effective formation energy of its lowest form, eV": {"r²SCAN": 2.14, "PBEsol": 2.51, "RPBE": 1.88, "spread": "0.63 eV, or 29% of their mean size"}, "binding energy of form 1 against its parts far apart (Si vacancy and Ca vacancy), in eV, positive if bound": {"r²SCAN": 0.68, "PBEsol": 0.64, "RPBE": 0.58}, "supercell": [[-9.0873, -10.6957, 0.0], [9.0873, -10.6957, 0.0], [-9.0873, 0.0, 11.703]], "perfect crystal, in r²SCAN": {"Si": {"mean Bader charge": -1.33, "mean Bader volume": 32.3}, "Ca": {"mean Bader charge": 1.33, "mean Bader volume": 15.1}}, "forms, with energies over each method's lowest": [{"form": 1, "energy, eV": {"r²SCAN": 0.0, "PBEsol": 0.0, "RPBE": 0.0}, "in r²SCAN": {"parts": [{"part": "Si vacancy", "neighbours": {"Si": "2 at 2.45", "Ca": "6 at 3.07"}, "neighbours in the perfect cell": {"Si": "2 at 2.44", "Ca": "4 at 3.09, 1 at 3.13, 2 at 3.17"}, "neighbours' mean Bader charges": {"Si": -1.79, "Ca": 1.34}}, {"part": "Ca vacancy", "neighbours": {"Si": "4 at 3.11, 2 at 3.20", "Ca": "2 at 3.40, 4 at 3.80"}, "neighbours in the perfect cell": {"Si": "4 at 3.09, 1 at 3.13, 2 at 3.17", "Ca": "2 at 3.54, 4 at 3.83"}, "neighbours' mean Bader charges": {"Si": -1.22, "Ca": 1.34}}], "the parts' distances from each other": [3.13], "structure": {"elements, in order": "Si47Ca47", "positions": [[-11.3592, -11.3642, 8.7206], [-6.8329, -9.9604, 6.8287], [-6.8153, -11.4278, 4.8763], [-6.9171, -9.9476, 10.7278], [-6.8341, -11.431, 8.781], [-4.5402, -4.6212, 6.8173], [-4.5465, -6.082, 4.8673], [-4.5165, -4.6069, 10.7278], [-4.527, -6.0771, 8.7783], [-4.5546, -15.3091, 6.8375], [-4.5465, -16.7779, 4.8853], [-4.6029, -15.333, 10.7277], [-4.5755, -16.778, 8.7742], [-2.2719, -9.9807, 3.0029], [-2.2718, -11.3656, 1.0325], [-2.2718, -9.9738, 6.8831], [-2.2718, -11.4082, 4.9438], [-2.2717, -9.9783, 10.7278], [-2.2718, -11.4573, 8.8036], [0.0109, -4.6135, 2.9149], [0.0317, -6.0825, 0.9783], [-9.0907, -15.3169, 6.8172], [0.0029, -6.0821, 4.8672], [-9.1143, -15.3026, 10.7276], [-9.1039, -16.7729, 8.7782], [-6.7979, -9.9604, 2.9239], [-6.7967, -11.4309, 0.9716], [-0.0035, -15.3171, 2.9353], [-0.0165, -16.7729, 0.9741], [-9.0764, -4.6134, 6.8376], [0.003, -16.7778, 4.8854], [-9.0278, -4.6374, 10.7278], [-9.0555, -6.0822, 8.7743], [2.2544, -9.9604, 2.9238], [2.2531, -11.431, 0.9716], [2.2892, -9.9604, 6.8285], [2.2718, -11.4279, 4.8761], [-15.8011, -9.9477, 10.7277], [-6.7968, -0.7353, 8.7809], [-4.5401, -15.3171, 2.9353], [-4.5271, -16.773, 0.9742], [-4.5546, -4.6135, 2.9148], [-4.5757, -6.0824, 0.9782], [-2.2718, -20.6695, 2.8696], [6.8155, -11.4573, 0.949], [-11.3592, -9.9806, 6.7493], [-11.359, -11.4083, 4.8087], [-11.3591, -14.5339, 8.7494], [-6.8115, -6.8322, 6.8307], [-6.8153, -14.5496, 4.8762], [-6.8039, -6.8269, 10.7277], [-6.843, -14.5573, 8.7831], [-4.5085, -1.47, 6.8251], [-4.542, -9.2197, 4.9005], [-13.5322, -12.1312, 10.7277], [-4.5638, -9.225, 8.7961], [-4.5481, -12.181, 6.855], [-4.542, -19.9154, 4.8519], [-4.5647, -12.2021, 10.7278], [-13.5671, -9.1928, 8.7399], [-2.272, -6.8256, 2.9144], [-2.2718, -14.5338, 1.0032], [-2.2719, -6.8309, 6.8266], [-2.2718, -14.5629, 4.8969], [-11.359, -17.5257, 10.7278], [-2.2717, -14.685, 8.8551], [-9.0825, -12.1811, 2.8975], [-0.064, -9.1931, 1.0124], [-9.1224, -12.1657, 6.8251], [-0.0017, -9.2197, 4.9004], [-9.1859, -12.1312, 10.7277], [0.0202, -9.225, 8.7959], [-6.8194, -6.8323, 2.922], [2.2993, -3.8618, 0.9693], [-0.0354, -12.166, 2.9274], [0.0202, -19.9207, 0.9565], [0.0045, -12.1811, 6.855], [-9.0888, -9.2196, 4.852], [-9.0661, -1.5063, 10.7278], [-9.1513, -9.1927, 8.7401], [2.2758, -6.8323, 2.922], [2.2442, -14.5574, 0.9693], [-6.8194, -17.5279, 6.8305], [-6.8156, -3.854, 4.8762], [-6.827, -17.5226, 10.7277], [-6.788, -3.8617, 8.7832], [-4.5083, -12.1659, 2.9275], [4.5235, -9.225, 0.9565], [4.539, -12.1811, 2.8975], [-4.4795, -9.193, 1.0123], [-2.2717, -17.5264, 2.9258], [-2.2718, -3.9893, 0.8975], [-2.2718, -17.5213, 6.8381], [-2.2719, -3.8673, 4.8552]]}}}, {"form": 2, "energy, eV": {"r²SCAN": 0.37, "PBEsol": 0.32, "RPBE": 0.32}, "in r²SCAN": {"parts": ["Si vacancy", "Ca vacancy"], "the parts' distances from each other": [3.09]}}, {"form": 3, "energy, eV": {"r²SCAN": 0.73, "PBEsol": 0.64, "RPBE": 0.62}, "in r²SCAN": {"parts": ["Si vacancy", "Ca vacancy"], "the parts' distances from each other": [3.17]}}, {"form": 4, "energy, eV": {"r²SCAN": 1.34, "PBEsol": 1.22, "RPBE": 1.19}, "in r²SCAN": {"parts": ["Si vacancy", "Si vacancy", "Si on Ca's site"], "the parts' distances from each other, from an antisite's lattice site": [4.9, 3.13, 3.09], "other atoms far off any site, with that distance": [["Si", 1.23]]}}], "hops, with energies likewise": [{"hop": 1, "from form": 2, "to form": 1, "moves": ["Ca goes 3.77 Å along about ⟨212⟩, from Ca's site to Ca's site"], "saddle, eV": {"r²SCAN": 1.03, "PBEsol": 0.94, "RPBE": 0.94}}, {"hop": 2, "from form": 2, "to form": 3, "moves": ["Ca goes 3.15 Å along about ⟨01-2⟩, from Ca's site to Ca's site"], "saddle, eV": {"r²SCAN": 1.09, "PBEsol": 1.03, "RPBE": 0.98}}, {"hop": 3, "from form": 2, "to form": 3, "moves": ["Si goes 2.61 Å, from Si's site to Si's site"], "saddle, eV": {"r²SCAN": 1.35, "PBEsol": 1.11, "RPBE": 1.19}, "r²SCAN Vineyard prefactor from form 1, THz": 62.0}, {"hop": 4, "from form": 1, "to form": 4, "moves": ["Si goes 2.41 Å, from Si's site to off the sites"], "saddle, eV": {"r²SCAN": 1.4, "PBEsol": 1.29, "RPBE": 1.25}}, {"hop": 5, "from form": 2, "to form": 2, "moves": ["Ca goes 4.54 Å along about ⟨100⟩, from Ca's site to Ca's site"], "saddle, eV": {"r²SCAN": 1.85, "PBEsol": 1.88, "RPBE": 1.74}}, {"hop": 6, "from form": 2, "to form": 2, "moves": ["Si goes 4.5 Å along about ⟨100⟩, from Si's site to Si's site"], "saddle, eV": {"r²SCAN": 2.57, "PBEsol": 2.0, "RPBE": 2.15}, "r²SCAN Vineyard prefactor from form 1, THz": 950.0}, {"hop": 7, "from form": 4, "to form": 2, "moves": ["Si goes 3.58 Å along about ⟨110⟩, from off the sites to Si's site"], "saddle, eV": {"r²SCAN": 2.54, "PBEsol": 2.39, "RPBE": 2.31}, "r²SCAN Vineyard prefactor from form 1, THz": 610.0}], "directions": {"along a": {"the hops in one period of r²SCAN's route, each in some orientation and sense": [7, 5, 7, 4, 4], "limiting hop": {"r²SCAN": 7, "PBEsol": 6, "RPBE": 6}, "migration barrier, eV": {"r²SCAN": 2.54, "PBEsol": 2.0, "RPBE": 2.15, "spread": "0.54 eV, or 24% of their mean size"}, "activation energy, with its formation, eV": {"r²SCAN": 4.68, "PBEsol": 4.51, "RPBE": 4.03, "spread": "0.65 eV, or 15% of their mean size"}, "r²SCAN migration volume": -0.5, "rates": {"r²SCAN unstable mode, i THz": 3.6, "r²SCAN Vineyard prefactor from form 1, in the fixed cell, THz": 610.0, "prefactor with thermal expansion, as used, THz": 560.0, "prefactor in a method with another limiting hop or lowest form, from r²SCAN's vibrations of those, with thermal expansion, as used, THz": {"PBEsol": 630.0, "RPBE": 630.0}, "log10 of the passages over one such saddle each way, per second, over the number of defects in the lowest form": {"100 °C": {"r²SCAN": -19.6, "PBEsol": -12.2, "RPBE": -14.3, "spread": 7.4}, "300 °C": {"r²SCAN": -7.6, "PBEsol": -2.8, "RPBE": -4.1, "spread": 4.8}, "400 °C": {"r²SCAN": -4.3, "PBEsol": -0.2, "RPBE": -1.3, "spread": 4.1}}}, "log10 of the defect's own diffusion coefficient at 300 °C, in cm²/s": {"r²SCAN": -21.9, "PBEsol": -17.2, "RPBE": -18.5}, "limiting saddle, in r²SCAN": {"moving atoms": [{"element": "Si", "off the straight line": 0.5, "neighbours": {"Ca": "1 at 2.90, 2 at 3.09, 1 at 3.31, 1 at 3.68", "Si": "1 at 3.17, 1 at 3.64"}, "Bader charge": -1.25, "Bader volume": 42.6}], "structure": {"elements, in order": "Si47Ca47", "positions": [[-11.3441, -11.4635, 8.6789], [-6.8433, -9.9417, 6.8475], [-6.8132, -11.4082, 4.872], [-6.856, -9.9754, 10.7308], [-6.838, -11.4263, 8.7787], [-4.5469, -4.6321, 6.8078], [-4.5396, -6.0795, 4.8337], [-4.5278, -4.617, 10.7167], [-4.621, -6.0973, 8.7739], [-4.5509, -15.2758, 6.8189], [-4.5454, -16.7833, 4.8955], [-1.9928, -18.6417, 10.9861], [-4.5634, -16.7216, 8.7583], [-2.2469, -10.0121, 2.9959], [-2.2545, -11.4985, 1.1038], [-2.2635, -9.9822, 6.8866], [-2.2596, -11.4257, 4.9443], [-2.264, -9.9736, 10.7215], [-2.261, -11.463, 8.8061], [-0.0145, -4.6726, 2.9254], [-0.0103, -6.0917, 0.9247], [-9.0935, -15.3484, 6.8054], [-0.0168, -6.1209, 4.8809], [-9.1116, -15.3145, 10.6987], [-9.1064, -16.7842, 8.7659], [-6.7695, -9.931, 2.9238], [-6.7676, -11.3881, 0.9893], [0.0012, -15.3633, 2.8839], [-0.0084, -16.7799, 0.9254], [-9.0772, -4.755, 6.8073], [0.0014, -16.8034, 4.815], [-8.9521, -4.4688, 10.8921], [-13.6855, -4.5817, 10.7076], [2.2726, -9.9771, 2.9358], [2.2688, -11.4429, 0.9807], [2.3173, -9.9622, 6.8602], [2.2845, -11.4245, 4.8999], [-15.7753, -9.9456, 10.7275], [-6.7781, -0.7359, 8.7928], [-4.538, -15.343, 2.9384], [-4.5658, -16.7883, 0.9623], [-4.5565, -4.5838, 2.9076], [-4.5883, -6.023, 0.9557], [-2.2695, -20.6486, 2.8816], [6.817, -11.4196, 0.9613], [-11.3379, -9.9908, 6.7689], [-11.3482, -11.401, 4.816], [-11.373, -14.559, 8.7325], [-6.8088, -6.8353, 6.7414], [-6.834, -14.5701, 4.8656], [-6.907, -6.8202, 10.7513], [-6.853, -14.547, 8.7669], [-4.508, -1.4746, 6.8386], [-4.5222, -9.2241, 4.8902], [-13.5137, -12.1513, 10.7321], [-4.5719, -9.217, 8.7956], [-4.5338, -12.1877, 6.8547], [-4.5312, -19.9136, 4.8724], [-4.5435, -12.1973, 10.7199], [-13.3716, -9.0968, 8.8918], [-2.2805, -6.8807, 2.7956], [-2.2775, -14.5653, 0.9938], [-2.2942, -6.8435, 6.8182], [-2.2344, -14.5813, 4.8922], [-11.3811, -17.528, 10.7073], [-2.1188, -14.808, 8.9035], [-9.0776, -12.1913, 2.8719], [-0.0385, -9.2112, 1.0183], [-9.1113, -12.1838, 6.807], [0.006, -9.2343, 4.9141], [-9.1997, -12.1477, 10.7431], [0.0304, -9.2374, 8.7965], [-6.7962, -6.8297, 2.8817], [2.3186, -3.8246, 1.0097], [-0.017, -12.1964, 2.9459], [0.0329, -19.9169, 0.9555], [0.0058, -12.2245, 6.8569], [-9.0829, -9.2154, 4.843], [-9.046, -1.4876, 10.7681], [-9.2375, -9.2365, 8.8666], [2.2406, -6.8375, 2.9157], [2.2323, -14.5451, 0.9449], [-6.7952, -17.5396, 6.8429], [-6.8516, -3.8816, 4.8836], [-6.8038, -17.5149, 10.7052], [-6.8769, -3.8907, 8.7847], [-4.5019, -12.1724, 2.9416], [4.5251, -9.2235, 0.9594], [4.5506, -12.1792, 2.9136], [-4.3275, -9.136, 0.9362], [-2.2765, -17.5304, 2.9099], [-2.2458, -3.9452, 0.8938], [-2.2693, -17.5403, 6.8474], [-2.2668, -3.8865, 4.855]]}}}, "along b": {"the hops in one period of r²SCAN's route, each in some orientation and sense": [7, 3, 2, 1, 4], "limiting hop": {"r²SCAN": 7, "PBEsol": 7, "RPBE": 7}, "migration barrier, eV": {"r²SCAN": 2.54, "PBEsol": 2.39, "RPBE": 2.31, "spread": "0.23 eV, or 10% of their mean size"}, "activation energy, with its formation, eV": {"r²SCAN": 4.68, "PBEsol": 4.9, "RPBE": 4.19, "spread": "0.71 eV, or 15% of their mean size"}, "r²SCAN migration volume": -0.5, "rates": {"r²SCAN unstable mode, i THz": 3.6, "r²SCAN Vineyard prefactor from form 1, in the fixed cell, THz": 610.0, "prefactor with thermal expansion, as used, THz": 560.0, "log10 of the passages over one such saddle each way, per second, over the number of defects in the lowest form": {"100 °C": {"r²SCAN": -19.6, "PBEsol": -17.5, "RPBE": -16.5, "spread": 3.1}, "300 °C": {"r²SCAN": -7.6, "PBEsol": -6.3, "RPBE": -5.6, "spread": 2.0}, "400 °C": {"r²SCAN": -4.3, "PBEsol": -3.1, "RPBE": -2.6, "spread": 1.7}}}, "log10 of the defect's own diffusion coefficient at 300 °C, in cm²/s": {"r²SCAN": -21.6, "PBEsol": -20.2, "RPBE": -19.5}, "limiting saddle, in r²SCAN": {"moving atoms": [{"element": "Si", "off the straight line": 0.5, "neighbours": {"Ca": "1 at 2.90, 2 at 3.09, 1 at 3.31, 1 at 3.68", "Si": "1 at 3.17, 1 at 3.64"}, "Bader charge": -1.25, "Bader volume": 42.6}], "structure": {"elements, in order": "Si47Ca47", "positions": [[-11.3441, -11.4635, 8.6789], [-6.8433, -9.9417, 6.8475], [-6.8132, -11.4082, 4.872], [-6.856, -9.9754, 10.7308], [-6.838, -11.4263, 8.7787], [-4.5469, -4.6321, 6.8078], [-4.5396, -6.0795, 4.8337], [-4.5278, -4.617, 10.7167], [-4.621, -6.0973, 8.7739], [-4.5509, -15.2758, 6.8189], [-4.5454, -16.7833, 4.8955], [-1.9928, -18.6417, 10.9861], [-4.5634, -16.7216, 8.7583], [-2.2469, -10.0121, 2.9959], [-2.2545, -11.4985, 1.1038], [-2.2635, -9.9822, 6.8866], [-2.2596, -11.4257, 4.9443], [-2.264, -9.9736, 10.7215], [-2.261, -11.463, 8.8061], [-0.0145, -4.6726, 2.9254], [-0.0103, -6.0917, 0.9247], [-9.0935, -15.3484, 6.8054], [-0.0168, -6.1209, 4.8809], [-9.1116, -15.3145, 10.6987], [-9.1064, -16.7842, 8.7659], [-6.7695, -9.931, 2.9238], [-6.7676, -11.3881, 0.9893], [0.0012, -15.3633, 2.8839], [-0.0084, -16.7799, 0.9254], [-9.0772, -4.755, 6.8073], [0.0014, -16.8034, 4.815], [-8.9521, -4.4688, 10.8921], [-13.6855, -4.5817, 10.7076], [2.2726, -9.9771, 2.9358], [2.2688, -11.4429, 0.9807], [2.3173, -9.9622, 6.8602], [2.2845, -11.4245, 4.8999], [-15.7753, -9.9456, 10.7275], [-6.7781, -0.7359, 8.7928], [-4.538, -15.343, 2.9384], [-4.5658, -16.7883, 0.9623], [-4.5565, -4.5838, 2.9076], [-4.5883, -6.023, 0.9557], [-2.2695, -20.6486, 2.8816], [6.817, -11.4196, 0.9613], [-11.3379, -9.9908, 6.7689], [-11.3482, -11.401, 4.816], [-11.373, -14.559, 8.7325], [-6.8088, -6.8353, 6.7414], [-6.834, -14.5701, 4.8656], [-6.907, -6.8202, 10.7513], [-6.853, -14.547, 8.7669], [-4.508, -1.4746, 6.8386], [-4.5222, -9.2241, 4.8902], [-13.5137, -12.1513, 10.7321], [-4.5719, -9.217, 8.7956], [-4.5338, -12.1877, 6.8547], [-4.5312, -19.9136, 4.8724], [-4.5435, -12.1973, 10.7199], [-13.3716, -9.0968, 8.8918], [-2.2805, -6.8807, 2.7956], [-2.2775, -14.5653, 0.9938], [-2.2942, -6.8435, 6.8182], [-2.2344, -14.5813, 4.8922], [-11.3811, -17.528, 10.7073], [-2.1188, -14.808, 8.9035], [-9.0776, -12.1913, 2.8719], [-0.0385, -9.2112, 1.0183], [-9.1113, -12.1838, 6.807], [0.006, -9.2343, 4.9141], [-9.1997, -12.1477, 10.7431], [0.0304, -9.2374, 8.7965], [-6.7962, -6.8297, 2.8817], [2.3186, -3.8246, 1.0097], [-0.017, -12.1964, 2.9459], [0.0329, -19.9169, 0.9555], [0.0058, -12.2245, 6.8569], [-9.0829, -9.2154, 4.843], [-9.046, -1.4876, 10.7681], [-9.2375, -9.2365, 8.8666], [2.2406, -6.8375, 2.9157], [2.2323, -14.5451, 0.9449], [-6.7952, -17.5396, 6.8429], [-6.8516, -3.8816, 4.8836], [-6.8038, -17.5149, 10.7052], [-6.8769, -3.8907, 8.7847], [-4.5019, -12.1724, 2.9416], [4.5251, -9.2235, 0.9594], [4.5506, -12.1792, 2.9136], [-4.3275, -9.136, 0.9362], [-2.2765, -17.5304, 2.9099], [-2.2458, -3.9452, 0.8938], [-2.2693, -17.5403, 6.8474], [-2.2668, -3.8865, 4.855]]}}}, "along c": {"the hops in one period of r²SCAN's route, each in some orientation and sense": [3, 3, 1, 1], "limiting hop": {"r²SCAN": 3, "PBEsol": 3, "RPBE": 3}, "migration barrier, eV": {"r²SCAN": 1.35, "PBEsol": 1.11, "RPBE": 1.19, "spread": "0.24 eV, or 20% of their mean size"}, "activation energy, with its formation, eV": {"r²SCAN": 3.49, "PBEsol": 3.62, "RPBE": 3.07, "spread": "0.55 eV, or 16% of their mean size"}, "r²SCAN migration volume": -4.8, "rates": {"r²SCAN unstable mode, i THz": 5.1, "r²SCAN Vineyard prefactor from form 1, in the fixed cell, THz": 62.0, "prefactor with thermal expansion, as used, THz": 26.0, "log10 of the passages over one such saddle each way, per second, over the number of defects in the lowest form": {"100 °C": {"r²SCAN": -4.9, "PBEsol": -1.6, "RPBE": -2.7, "spread": 3.3}, "300 °C": {"r²SCAN": 1.5, "PBEsol": 3.6, "RPBE": 2.9, "spread": 2.1}, "400 °C": {"r²SCAN": 3.3, "PBEsol": 5.1, "RPBE": 4.5, "spread": 1.8}}}, "log10 of the defect's own diffusion coefficient at 300 °C, in cm²/s": {"r²SCAN": -13.3, "PBEsol": -11.2, "RPBE": -11.9}, "limiting saddle, in r²SCAN": {"moving atoms": [{"element": "Si", "off the straight line": 0.14, "neighbours": {"Ca": "1 at 2.95, 1 at 2.97, 1 at 3.00, 1 at 3.67", "Si": "1 at 2.96, 1 at 3.08"}, "Bader charge": -1.59, "Bader volume": 48.1}], "structure": {"elements, in order": "Si47Ca47", "positions": [[-11.3554, -10.0719, 10.7405], [-11.3657, -11.47, 8.7643], [-6.8337, -9.9447, 6.8249], [-6.8321, -11.4249, 4.8813], [-6.8271, -9.9568, 10.7288], [-6.8305, -11.4099, 8.7738], [-4.538, -4.6139, 6.8389], [-4.5466, -6.0553, 4.8879], [-4.5246, -4.6215, 10.7296], [-4.5273, -6.0759, 8.7804], [-4.5311, -15.2777, 6.8637], [-4.5393, -16.7559, 4.9031], [-4.5242, -16.1048, 9.7105], [-2.2618, -9.9777, 2.9207], [-2.2646, -11.4913, 1.0054], [-2.2637, -9.9517, 6.8234], [-2.2616, -11.4162, 4.8782], [-2.2794, -9.9861, 10.729], [-2.2689, -11.4335, 8.7718], [-0.0104, -4.6055, 2.9077], [0.0388, -6.0618, 0.9699], [-9.1073, -15.3139, 6.8101], [0.0002, -6.0776, 4.8547], [-9.1056, -15.308, 10.7345], [-9.1061, -16.7853, 8.778], [-6.823, -9.9666, 2.9287], [-6.8174, -11.4279, 0.9844], [-0.0011, -15.312, 2.9415], [-0.0457, -16.78, 0.995], [-9.0444, -4.5939, 6.8177], [-0.0083, -16.7727, 4.8906], [-9.0144, -4.6126, 10.7135], [-9.0267, -6.0541, 8.764], [2.2775, -9.9636, 2.9061], [2.2768, -11.4539, 0.9572], [2.3022, -9.8985, 6.8606], [2.2911, -11.3887, 4.8917], [-15.8904, -9.9557, 10.7386], [-6.7969, -0.7017, 8.7808], [-4.5449, -15.3387, 2.9267], [-4.5361, -16.7775, 0.9689], [-4.5623, -4.6411, 2.9149], [-4.6471, -6.1248, 1.0028], [-2.2889, -20.6855, 2.9055], [6.7936, -11.5021, 0.9427], [-11.3774, -9.9333, 6.8623], [-11.376, -11.3986, 4.8954], [-11.3567, -14.5679, 8.77], [-6.8063, -6.8236, 6.832], [-6.7885, -14.559, 4.8978], [-6.7944, -6.8136, 10.7254], [-6.8846, -14.5325, 8.7367], [-4.5465, -1.4595, 6.8415], [-4.5478, -9.2144, 4.8631], [-13.6332, -12.1744, 10.7407], [-4.5453, -9.2145, 8.7673], [-4.5462, -12.1866, 6.8225], [-4.5422, -19.8866, 4.8779], [-4.5544, -12.1925, 10.6659], [-13.5621, -9.1132, 8.9103], [-2.3072, -6.8293, 2.8753], [-2.2771, -14.5757, 0.9931], [-2.2736, -6.8241, 6.8157], [-2.2957, -14.5595, 4.9053], [-11.3612, -17.5339, 10.7309], [-2.1871, -14.5796, 8.7602], [-9.1126, -12.1956, 2.9173], [-0.0502, -9.1776, 0.9346], [-9.1032, -12.1623, 6.8226], [0.0162, -9.1977, 4.8732], [-9.0807, -12.1887, 10.7335], [0.0024, -9.2065, 8.7834], [-6.8171, -6.8444, 2.9336], [2.2918, -3.8666, 0.9779], [0.0177, -12.1771, 2.9327], [-0.0205, -19.933, 0.9841], [0.0248, -12.1515, 6.8206], [-9.1054, -9.2071, 4.8812], [-9.087, -1.5064, 10.7325], [-9.1445, -9.1642, 8.8269], [2.281, -6.8255, 2.9253], [2.2946, -14.6255, 0.953], [-6.76, -17.4514, 6.8905], [-6.7953, -3.8535, 4.8691], [-6.8908, -17.5399, 10.7896], [-6.7845, -3.8539, 8.777], [-4.548, -12.173, 2.9399], [4.5436, -9.2293, 0.9647], [4.5454, -12.1981, 2.9182], [-4.4875, -9.1644, 0.9506], [-2.289, -17.5299, 2.9501], [-2.3946, -4.1621, 0.726], [-2.3095, -17.4413, 6.9353], [-2.2889, -3.871, 4.8449]]}}}}, "for reference, copper's vacancy, calculated alike": {"migration barrier, eV": {"r²SCAN": 0.81, "PBEsol": 0.82, "RPBE": 0.69}, "activation energy, with its formation, eV": {"r²SCAN": 1.96, "PBEsol": 2.07, "RPBE": 1.68}}, "doubts": ["Some of these results are doubtful; see the notes after them."], "notes_on_the_results": {"doubts": ["The potential's search left paths untried or unsettled that might be lower along a and along b.", "The search found other magnetic states, lower by up to 0.11 eV in r²SCAN and 0.04 eV in RPBE. Their energies are used, but their structures weren't relaxed again. r²SCAN tends to overstate metals' magnetism.", "Among the single defects, which set the chemical potentials: The search found other magnetic states, lower by up to 0.09 eV in r²SCAN. Their energies are used, but their structures weren't relaxed again. r²SCAN tends to overstate metals' magnetism."]}, "run_times": ["r²SCAN relaxation of the crystal, and its stresses in each functional, in our DFT code (4 atoms): 93 s on 16 vCPUs (AMD EPYC).", "r²SCAN relaxation in our DFT code (96 atoms): 14 s on 16 vCPUs (Intel Xeon).", "r²SCAN single point, with a search for lower electronic states, in our DFT code (96 atoms): 173 s on 16 vCPUs (AMD EPYC).", "PBEsol single point, with a search for lower electronic states, in our DFT code (96 atoms): 114 s on 16 vCPUs (AMD EPYC).", "RPBE single point, with a search for lower electronic states, in our DFT code (96 atoms): 136 s on 16 vCPUs (AMD EPYC).", "r²SCAN vibrations in our DFT code, 6 runs (94 to 96 atoms): 13 to 394 s each on one H200.", "search for forms and paths on a learned potential (94 atoms): 5,040 s on 16 vCPUs (AMD EPYC).", "r²SCAN single points on proposed structures in our DFT code, 6 runs (94 atoms): 165 to 262 s each on 16 vCPUs (AMD EPYC).", "r²SCAN relaxation in our DFT code, 6 runs (94 atoms): 7 to 11 s each on one H200.", "r²SCAN climbing-image elastic band in our DFT code, 9 runs (94 atoms): 18 to 37 s each on one H200.", "r²SCAN single point, with a search for lower electronic states, in our DFT code, 11 runs (94 atoms): 13 to 32 s each on one H200.", "PBEsol single point, with a search for lower electronic states, in our DFT code, 11 runs (94 atoms): 10 to 16 s each on one H200.", "RPBE single point, with a search for lower electronic states, in our DFT code, 11 runs (94 atoms): 11 to 23 s each on one H200."]}